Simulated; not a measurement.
{"series": "Paramagnetic pairs with Fe on a site of Ga in β-Ga₂O₃, at the charge +2", "what_changes": "its partner (a small v is a vacancy)", "about": "These values are gathered from the members' own records, and the series may have further members that aren't given here. A pair of members is compared in the methods that have both. The methods disagree on it if two put it in opposite orders, each by more than any stated margin, and it's otherwise too close to tell if one is within that margin. Signs are counted likewise. A percentage is null where the mean size is within the margin. Agreement between methods doesn't show that they're right.", "quantities": [{"quantity": "the principal hyperfine coupling of ⁶⁹Ga, for the shell and along the axis where it's largest in HSE06, in MHz", "methods_and_checks": ["These are calculated by DFT in VASP, in HSE06, a dielectric-dependent PBE0, r²SCAN and PBEsol, all at HSE06's static structure, with no spin–orbit coupling. Even in the hybrids, a small isotropic part can be off by tens of per cent or more for that reason, as each record's tests on radicals show. Each cell has one k-point. For the same spin density a coupling goes as 1/S. Against measured couplings, HSE06's median error in size was 7% for nuclei other than transition-metal guests' own, which passed our check, and 39% for those, which missed it: d³ and d⁵ ions were too small, and the d⁷ and d⁸ ions of Co, Ni and Cu too large."], "members": [{"member": "S_O, S = 5/2", "note": "on site 1 of O's 3 kinds (3 Ga at a mean 1.91 Å in the crystal) and site 2 of Ga's 2 kinds (6 O at a mean 2.00 Å in the crystal)", "HSE06": 8.58, "DD-PBE0": 8.45, "r²SCAN": 10.7, "PBEsol": 14.0}, {"member": "Zn_Ga, S = 3", "note": "on site 1 of Ga's 2 kinds (4 O at a mean 1.84 Å in the crystal) and site 2 of Ga's 2 kinds (6 O at a mean 2.00 Å in the crystal); another state is close", "HSE06": -11.1, "DD-PBE0": -10.8, "r²SCAN": -13.1, "PBEsol": -11.0}], "agreement": {"margin": 1.0, "all methods": {"on_each_member's_sign": {"agree": 2, "disagree": 0}, "on_each_pair's_order": {"agree": 1, "disagree": 0}}, "DD-PBE0 against HSE06": {"on_each_member's_sign": {"agree": 2, "disagree": 0}, "on_each_pair's_order": {"agree": 1, "disagree": 0}, "mean_difference": 0.085, "mean_absolute_difference_as_percent_of_the_mean_size": 2.2, "mean_absolute_difference_in_changes_between_members_as_percent_of_their_mean_size": 2.2}, "r²SCAN against HSE06": {"on_each_member's_sign": {"agree": 2, "disagree": 0}, "on_each_pair's_order": {"agree": 1, "disagree": 0}, "mean_difference": 0.06, "mean_absolute_difference_as_percent_of_the_mean_size": 20.9, "mean_absolute_difference_in_changes_between_members_as_percent_of_their_mean_size": 20.9}, "PBEsol against HSE06": {"on_each_member's_sign": {"agree": 2, "disagree": 0}, "on_each_pair's_order": {"agree": 1, "disagree": 0}, "mean_difference": 2.76, "mean_absolute_difference_as_percent_of_the_mean_size": 28.0, "mean_absolute_difference_in_changes_between_members_as_percent_of_their_mean_size": 27.0}}}, {"quantity": "the principal hyperfine coupling of ¹⁷O, for the shell and along the axis where it's largest in HSE06, in MHz", "methods_and_checks": ["These are calculated by DFT in VASP, in HSE06, a dielectric-dependent PBE0, r²SCAN and PBEsol, all at HSE06's static structure, with no spin–orbit coupling. Even in the hybrids, a small isotropic part can be off by tens of per cent or more for that reason, as each record's tests on radicals show. Each cell has one k-point. For the same spin density a coupling goes as 1/S. Against measured couplings, HSE06's median error in size was 7% for nuclei other than transition-metal guests' own, which passed our check, and 39% for those, which missed it: d³ and d⁵ ions were too small, and the d⁷ and d⁸ ions of Co, Ni and Cu too large."], "members": [{"member": "S_O, S = 5/2", "note": "on site 1 of O's 3 kinds (3 Ga at a mean 1.91 Å in the crystal) and site 2 of Ga's 2 kinds (6 O at a mean 2.00 Å in the crystal)", "HSE06": -18.9, "DD-PBE0": -18.9, "r²SCAN": -20.9, "PBEsol": -17.7}, {"member": "Zn_Ga, S = 3", "note": "on site 1 of Ga's 2 kinds (4 O at a mean 1.84 Å in the crystal) and site 2 of Ga's 2 kinds (6 O at a mean 2.00 Å in the crystal); another state is close", "HSE06": -49.1, "DD-PBE0": -50.0, "r²SCAN": -49.5, "PBEsol": -33.1}], "agreement": {"margin": 1.0, "all methods": {"on_each_member's_sign": {"agree": 2, "disagree": 0}, "on_each_pair's_order": {"agree": 1, "disagree": 0}}, "DD-PBE0 against HSE06": {"on_each_member's_sign": {"agree": 2, "disagree": 0}, "on_each_pair's_order": {"agree": 1, "disagree": 0}, "mean_difference": -0.45, "mean_absolute_difference_as_percent_of_the_mean_size": 1.3, "mean_absolute_difference_in_changes_between_members_as_percent_of_their_mean_size": 3.0}, "r²SCAN against HSE06": {"on_each_member's_sign": {"agree": 2, "disagree": 0}, "on_each_pair's_order": {"agree": 1, "disagree": 0}, "mean_difference": -1.2, "mean_absolute_difference_as_percent_of_the_mean_size": 3.5, "mean_absolute_difference_in_changes_between_members_as_percent_of_their_mean_size": 5.3}, "PBEsol against HSE06": {"on_each_member's_sign": {"agree": 2, "disagree": 0}, "on_each_pair's_order": {"agree": 1, "disagree": 0}, "mean_difference": 8.6, "mean_absolute_difference_as_percent_of_the_mean_size": 25.3, "mean_absolute_difference_in_changes_between_members_as_percent_of_their_mean_size": 49.0}}}]}